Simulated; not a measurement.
{"formula": "Fr2AgGaF6", "space_group": "Fm-3m", "property": "orbital make-up of the electronic states", "method": {"name": "r²SCAN, with Löwdin's projections of the states", "program": "our DFT code", "known_error": "In our tests on 61 crystals, our DFT code and VASP agreed within 0.05 eV on a centre and 1 point on a share nine times in ten, but another choice of orbitals often changes a share by 10 to 60% of itself, and typically moves a centre by 0.1 eV, or by 0.3 for an early metal's d and 0.7 for a metal's p."}, "notes": ["Our DFT code projects the states on free atoms' orbitals, made orthogonal by Löwdin's method, and our own script averages over energy, so counts and shares are approximate.", "A shell's centre is the mean energy of the middle 80% of its filled states, over all its element's atoms, and its marks are the means around their 10% and 90% points. Its count includes its share of the bonds, so a formally empty shell has one too.", "What a shell has below the lowest energy that is counted, as in the 2s bands of N, O and F, is left out, so its count can be short.", "Energies are from the valence-band top, and states are counted down to −12 eV, or −17 for Ga 4s. A shell may have gaps between its marks, so its centre is a mean and needn't be a level. Weight in a distant band can pull a mark far out, and the centre too.", "The shares of the highest filled and the lowest empty state are means over any states that are degenerate with them. Those within 0.3 eV can differ, since a flatter band nearby can outweigh that state.", "The values leave out spin–orbit coupling.", "The remaining notes are on the crystal's structure and ground state.", "Nearly all the compounds of Fr from which the hull is built are copies of like elements' compounds, so a missing competing phase is likelier than usual.", "r²SCAN puts Cu's and Ag's filled d levels too high, so such a compound's gap is typically 1 to 2 eV too narrow, and can close."], "caution": "Some of these results are doubtful; see the notes after them.", "values": {"filled_shells": {"Ag 4d": {"electrons_per_atom": 10.0, "centre_eV": -0.69, "lower_mark_eV": -2.1, "upper_mark_eV": -0.1}, "Ga 4s": {"electrons_per_atom": 0.4, "centre_eV": -6.11, "lower_mark_eV": -6.2, "upper_mark_eV": -5.5}, "Ga 4p": {"electrons_per_atom": 0.6, "centre_eV": -4.48, "lower_mark_eV": -5.1, "upper_mark_eV": -3.1}, "F 2p": {"electrons_per_atom": 5.7, "centre_eV": -2.69, "lower_mark_eV": -4.9, "upper_mark_eV": -1.7}}, "shares_within_0.3_eV_of_the_valence_band_top_percent": {"Ag 4d": 79, "F 2p": 19, "the rest": 1}, "shares_within_0.3_eV_of_the_conduction_band_bottom_percent": {"Ga 4s": 8, "F 2p": 2, "the rest": 90}, "shares_of_the_highest_filled_state_percent": {"Ag 4d": 74, "F 2p": 25, "the rest": 1}, "shares_of_the_lowest_empty_state_percent": {"Ga 4s": 8, "the rest": 92}}, "structure": {"cell": {"a": 8.903}, "sites": [["Fr", "8c", 0.25, 0.25, 0.25], ["Ag", "4a", 0, 0, 0], ["Ga", "4b", 0.5, 0.5, 0.5], ["F", "24e", 0.2848, 0, 0]], "relaxed_in": "r²SCAN", "starting_structure": "a guess, made by putting other elements into another crystal's structure, with its cell estimated from like compounds, by learned potentials and a fit to DFT's volumes"}, "ground_state": {"method": "r²SCAN", "program": "our DFT code", "energy_above_hull_meV_per_atom": 0, "magnetic_order": "none"}, "notes_on_the_results": {"notes": ["The rest of the states lies in shells that aren't named, such as most elements' outer s, or in no orbital, as between the atoms. At the conduction-band bottom it is so large that the named shells are a poor description. Most metals' empty p shells aren't projected on, so their neighbours' counts and shares take in part of that weight."]}, "run_times": {"this_property": ["Our DFT code, r²SCAN single point with density of states (10 atoms, 5×5×5 k-mesh, 11×11×11 k-mesh for the density of states): 9 s on 16 vCPUs (Intel Xeon)."]}}